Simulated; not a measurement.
{"material": "Pnma SrCO₃(101) on P2₁/c La₂SiO₅(100)", "family": "junctions of semiconductors and insulators", "design": {"substrate": "La2SiO5", "film": "SrCO3", "fit": 1}, "method": "One abrupt interface between two stoichiometric slabs in vacuum, at 0 K, with the film strained to the substrate. Indices are on the axes of each space group's standard setting. Each crystal was relaxed beforehand in r²SCAN+rVV10 in VASP. The learned potential PET-MAD ranked its faces and endings, and with D3 chose the arrangement, and but for magnetic metals and some other magnets set the film's thinning and inner displacements and each slab's far face, which DFT holds as they are. r²SCAN+rVV10 in our DFT code (PAW, 480 eV, dipole correction) relaxed up to 6 Å on each side of the interface, and the same atoms of each slab alone, for up to three pairs of endings. The values are those of the pair with the highest work of separation less the cost of its two cuts, which is the potential's less what the bare slabs gain in DFT. Band edges are those of the unstrained bulk crystals in HSE06, plus any spin–orbit shift from r²SCAN in VASP, lined up by the atoms' potentials in each slab's middle, and followed to the interface along any field there.", "check_against_measurements": {"summary": "The valence offsets were compared with published measurements on 103 pairs, whatever face was measured, and the conduction offsets on 40, many of them derived from measured gaps. They were 0.91 and 0.93 eV off (root mean square). Half of the valence offsets were within 0.38 eV, but 19 missed by over 1 eV, and the worst by 3.9 eV. Sorted afterwards, those with a face that is said to be made neutral by a partly filled plane, or with a warning of a field, did no better than predicting no change, and those with a gap of over 6 eV were about 1.2 eV off. The work and the dipole are unchecked. About a fifth of the library was added after this comparison: most of its magnets, ordered alloys and semimetals, every crystal of over 24 atoms, and those with Pr, Nd or a noble gas.", "properties": {"valence offset": {"bar": "missed, with a mean error in a change of 0.92 eV, against a bar of 0.35 and 1.76 for predicting no change", "least_change_taken_as_resolved": "0.95 eV"}, "conduction offset": {"bar": "missed, with a mean error in a change of 0.70 eV, against a bar of 0.35 and 1.42 for predicting no change", "least_change_taken_as_resolved": "0.95 eV"}}}, "warnings": ["Only those faces of La₂SiO₅ that have small cells were tried, so it may have one of lower energy.", "Nothing tests how far the two crystals would react in time, or whether this interface could be grown. Other faces, endings or oxygen contents can give very different values."], "substrate": {"formula": "La2SiO5", "space_group": "P2_1/c", "lattice_lengths_A": [9.279, 7.502, 7.012], "face": "(100)", "cells_in_the_ending": 1, "outer_planes_before_relaxing": "La₂O₂, O₂ at 0.4 Å, Si₂O₂ at 1.0 Å, O₄ at 2.6 Å", "on_the_relaxed_bare_face": "each element's outermost atom lies at a depth of 0.0 Å for O, 0.1 Å for La and 0.6 Å for Si", "hse06_gap_eV": 6.24, "r2scan_rvv10_gap_without_spin_orbit_coupling_eV": 5.07, "spin_orbit_coupling_included": true, "bare_ionisation_energy_eV": 6.05, "bare_electron_affinity_eV": -0.2}, "film": {"formula": "SrCO3", "space_group": "Pnma", "lattice_lengths_A": [5.914, 5.107, 8.407], "face": "(101)", "cells_in_the_ending": 1, "outer_planes_before_relaxing": "O₂, SrC at 0.3 Å, SrO₃ at 1.0 Å, C at 1.2 Å", "on_the_relaxed_bare_face": "each element's outermost atom lies at a depth of 0.0 Å for O, 0.4 Å for C and 0.5 Å for Sr", "note": "The lattice lengths are the unstrained crystal's, and the bare levels the strained film's.", "hse06_gap_eV": 6.4, "r2scan_rvv10_gap_without_spin_orbit_coupling_eV": 5.05, "spin_orbit_coupling_included": true, "bare_ionisation_energy_eV": 6.79, "bare_electron_affinity_eV": 0.39}, "fit": "2 cells of SrCO₃(101) on 2 of La₂SiO₅(100), with [010] along [01-1], in 105.2 Å² and 352 atoms; the film is strained by +3.5% and −3.2% in the plane and +0.5% along its normal", "values": {"valence_offset_eV": -0.56, "conduction_offset_eV": -0.4, "work_of_separation_J_per_m2": 1.04, "shortest_distance_across_A": 2.43, "interface_dipole_eV": 0.19, "alignment": "staggered (type II), with the lower conduction edge in SrCO₃ and the higher valence edge in La₂SiO₅"}, "standard_errors": {}, "definitions": {"valence_offset_eV": "The film's valence edge less the substrate's.", "conduction_offset_eV": "The film's conduction edge less the substrate's.", "work_of_separation_J_per_m2": "The energy to part the interface into two relaxed slabs, with the film still strained.", "shortest_distance_across_A": "The shortest distance between an atom of the substrate and one of the film.", "interface_dipole_eV": "How far joining raises the film's levels against the substrate's, from where a common vacuum level puts them."}, "search": ["the learned potential PET-MAD, with D3's dispersion, relaxed 32 placings, and has a work of separation of 1.09 J/m² for this one", "La₂SiO₅ ends, before relaxing and in one cell of its face, in La₂O₂, O₂ at 0.4 Å, Si₂O₂ at 1.0 Å, O₄ at 2.6 Å", "SrCO₃ ends, before relaxing and in one cell of its face, in O₂, SrC at 0.3 Å, SrO₃ at 1.0 Å, C at 1.2 Å"], "other_endings": [], "bonding": "shortest distance across 2.43 Å (Sr–O, the film's atom first); contacts within 1.17 times their covalent radii and 0.7 Å of both atoms' shortest: Sr–O 5.7 per nm² at 2.43–2.69 Å, O–La 7.6 per nm² at 2.57–3.17 Å, C–La 1.9 per nm² at 2.88–3.11 Å, Sr–Si 1.9 per nm² at 3.03–3.24 Å", "structure": {"cell_A": [[7.012, 7.502, 0.0], [-7.012, 7.502, 0.0], [0.0, 0.0, 57.6]], "symbols": "O O La La O O Si Si O O O O O O La La La La O O O O O O Si Si O O La La O O O O La La O O Si Si O O O O O O La La La La O O O O O O Si Si O O La La O O O O La La O O Si Si O O O O O O La La La La O O O O O O Si Si O O La La O O O O La La O O Si Si O O O O O O La La La La O O O O O O Si Si O O La La O O O O La La O O Si Si O O O O O O La La La La O O O O O O Si Si O O La La O O O O La La O O Si Si O O O O O O La La La La O O O O O O Si Si O O La La O O O O Sr C O O O Sr C O O C Sr O O O C Sr O O O O Sr C O O O Sr C O O C Sr O O O C Sr O O O O Sr C O O O Sr C O O C Sr O O O C Sr O O O O Sr C O O O Sr C O O C Sr O O O C Sr O O O O Sr C O O O Sr C O O C Sr O O O C Sr O O O O Sr C O O O Sr C O O C Sr O O O C Sr O O O O Sr C O O O Sr C O O C Sr O O O C Sr O O O O Sr C O O O Sr C O O C Sr O O O C Sr O O", "substrate_atoms": 192, "positions_from_the_learned_potential_A": [[-3.82, 9.56, 6.57], [-0.32, 9.19, 6.58], [3.08, 4.42, 6.55], [-0.43, 14.33, 6.55], [-1.63, 11.69, 6.53], [1.88, 7.06, 6.53], [-4.02, 8.07, 7.16], [-0.51, 10.67, 7.17], [0.81, 4.18, 7.2], [4.32, 7.07, 7.2], [-4.26, 8.32, 8.81], [-0.76, 10.43, 8.81], [3.13, 4.63, 8.8], [-0.37, 14.11, 8.8], [0.79, 4.69, 9.69], [4.3, 6.56, 9.68], [-2.99, 10.24, 9.93], [0.52, 1.01, 9.93], [1.76, 2.82, 10.82], [-1.75, 8.43, 10.81], [2.02, 6.49, 10.88], [-1.49, 12.26, 10.88], [-2.89, 10.72, 12.4], [-6.4, 8.03, 12.4], [1.83, 6.92, 12.45], [-1.68, 11.84, 12.45], [-0.41, 10.97, 13.02], [-3.92, 7.78, 13.02], [1.92, 2.6, 13.24], [-1.58, 8.66, 13.24], [1.59, 5.65, 13.4], [5.09, 5.61, 13.4], [0.29, 1.86, 15.03], [-3.22, 9.4, 15.03], [-0.05, 12.41, 15.19], [3.46, 6.35, 15.19], [2.29, 4.03, 15.41], [5.79, 7.22, 15.41], [0.05, 0.58, 15.99], [-3.46, 10.67, 15.99], [-2.25, 11.78, 16.04], [1.26, 6.97, 16.04], [-0.15, 8.5, 17.56], [-3.66, 10.26, 17.56], [0.12, 4.7, 17.62], [3.62, 6.55, 17.62], [-2.15, 12.19, 18.51], [1.36, 6.57, 18.51], [1.06, 2.82, 18.72], [-2.44, 8.44, 18.72], [-1.2, 10.3, 19.61], [-4.71, 8.45, 19.61], [6.07, 6.51, 19.66], [2.57, 4.74, 19.66], [1.16, 3.22, 21.19], [-2.35, 8.03, 21.19], [5.88, 6.92, 21.24], [2.37, 4.34, 21.24], [-3.38, 10.97, 21.82], [0.13, 0.28, 21.82], [-1.04, 10.1, 22.04], [-4.55, 8.66, 22.04], [-1.37, 13.15, 22.2], [2.13, 5.61, 22.2], [-2.68, 9.36, 23.83], [0.83, 1.89, 23.83], [4.0, 4.91, 23.99], [0.5, 6.35, 23.99], [-0.67, 11.53, 24.2], [2.83, 7.22, 24.2], [-2.91, 8.09, 24.78], [0.59, 3.17, 24.78], [1.8, 4.28, 24.83], [5.31, 6.97, 24.83], [-3.11, 8.48, 26.35], [0.36, 2.78, 26.34], [4.17, 4.71, 26.4], [0.65, 6.6, 26.44], [1.93, 4.8, 27.26], [5.42, 6.49, 27.4], [-1.89, 10.26, 27.52], [-5.44, 8.51, 27.46], [-4.23, 10.4, 28.31], [-0.74, 8.36, 28.49], [3.17, 6.67, 28.61], [-0.24, 11.93, 28.23], [-1.93, 10.99, 29.9], [-5.44, 8.16, 29.87], [2.87, 6.99, 30.22], [-0.64, 12.0, 29.83], [0.41, 3.35, 31.1], [-3.02, 8.08, 30.72], [2.81, 3.23, 30.61], [-0.66, 7.89, 30.88], [2.63, 5.6, 31.0], [-1.01, 13.56, 29.92], [3.19, 9.56, 6.57], [-0.32, 1.68, 6.58], [-3.93, 4.42, 6.55], [-0.43, 6.83, 6.55], [-1.63, 4.18, 6.53], [-5.14, 7.06, 6.53], [3.0, 8.07, 7.16], [-0.51, 3.17, 7.17], [0.81, 11.68, 7.2], [-2.7, 7.07, 7.2], [2.75, 8.32, 8.81], [-0.76, 2.93, 8.81], [-3.88, 4.63, 8.8], [-0.37, 6.61, 8.8], [0.79, 12.2, 9.69], [-2.71, 6.56, 9.68], [4.02, 10.24, 9.93], [0.52, 8.51, 9.93], [1.76, 10.32, 10.82], [5.26, 8.43, 10.81], [-4.99, 6.49, 10.88], [-1.49, 4.76, 10.88], [-2.89, 3.22, 12.4], [0.61, 8.03, 12.4], [-5.18, 6.92, 12.45], [-1.68, 4.34, 12.45], [-0.41, 3.47, 13.02], [3.09, 7.78, 13.02], [1.92, 10.1, 13.24], [5.43, 8.66, 13.24], [1.59, 13.15, 13.4], [-1.92, 5.61, 13.4], [0.29, 9.36, 15.03], [3.79, 9.4, 15.03], [-0.05, 4.91, 15.19], [-3.55, 6.35, 15.19], [2.29, 11.53, 15.41], [-1.22, 7.22, 15.41], [0.05, 8.09, 15.99], [3.55, 10.67, 15.99], [-2.25, 4.28, 16.04], [-5.75, 6.97, 16.04], [-0.15, 0.99, 17.56], [3.36, 10.26, 17.56], [0.12, 12.2, 17.62], [-3.39, 6.55, 17.62], [-2.15, 4.69, 18.51], [-5.66, 6.57, 18.51], [1.06, 10.32, 18.72], [4.57, 8.44, 18.72], [-1.2, 2.8, 19.61], [2.3, 8.45, 19.61], [-0.94, 6.51, 19.66], [2.57, 12.25, 19.66], [1.16, 10.72, 21.19], [4.66, 8.03, 21.19], [-1.13, 6.92, 21.24], [2.37, 11.84, 21.24], [3.64, 10.97, 21.82], [0.13, 7.78, 21.82], [-1.04, 2.6, 22.04], [2.47, 8.66, 22.04], [-1.37, 5.65, 22.2], [-4.88, 5.61, 22.2], [4.34, 9.36, 23.83], [0.83, 9.4, 23.83], [-3.01, 4.91, 23.99], [0.5, 13.85, 23.99], [-0.67, 4.03, 24.2], [-4.18, 7.22, 24.2], [4.1, 8.09, 24.78], [0.59, 10.67, 24.78], [1.8, 11.78, 24.83], [-1.7, 6.97, 24.83], [3.87, 8.51, 26.35], [0.42, 10.18, 26.32], [-2.81, 4.71, 26.39], [0.66, 14.08, 26.39], [1.92, 12.26, 27.26], [-1.57, 6.51, 27.34], [-1.93, 2.8, 27.56], [1.6, 8.51, 27.69], [2.77, 10.45, 28.53], [-0.75, 0.98, 28.33], [-3.84, 6.68, 28.45], [-0.18, 4.43, 28.57], [-1.9, 3.19, 30.05], [1.54, 7.96, 30.08], [-4.16, 7.15, 29.99], [-0.61, 4.22, 30.16], [0.5, 11.34, 30.78], [3.94, 7.91, 31.04], [2.89, 11.01, 30.9], [6.25, 8.26, 30.67], [-4.41, 5.83, 30.88], [-1.02, 5.7, 30.63], [-3.5, 5.5, 50.98], [-1.98, 7.15, 51.07], [-2.51, 9.68, 50.53], [-3.11, 6.68, 50.69], [3.83, 4.64, 50.21], [2.18, 3.15, 50.15], [-3.9, 7.46, 50.01], [0.19, 6.95, 49.88], [2.62, 4.34, 49.93], [-1.18, 4.62, 49.19], [1.85, 5.22, 49.36], [-1.88, 5.31, 48.37], [0.43, 2.77, 48.4], [-2.47, 9.65, 48.1], [-3.01, 4.88, 47.95], [-1.48, 6.49, 48.01], [-3.27, 10.44, 47.47], [-3.87, 7.4, 47.43], [-2.89, 11.63, 47.16], [-4.41, 10.01, 47.09], [-1.23, 2.95, 46.17], [0.35, 4.51, 46.32], [-0.21, 7.19, 45.9], [-0.78, 4.11, 45.85], [-0.94, 9.63, 45.38], [-2.65, 8.19, 45.36], [-1.47, 4.93, 45.14], [2.58, 4.31, 45.09], [-2.13, 9.32, 44.99], [1.09, 1.99, 44.3], [-2.78, 10.09, 44.19], [0.45, 2.76, 43.5], [-4.26, 7.76, 43.4], [-0.21, 7.15, 43.35], [-0.74, 2.45, 43.11], [0.97, 3.89, 43.13], [-0.9, 7.97, 42.64], [-1.48, 4.88, 42.59], [-0.41, 9.12, 42.28], [-2.07, 7.63, 42.23], [-5.97, 7.98, 41.34], [-4.3, 9.46, 41.4], [2.12, 4.71, 41.03], [-5.47, 9.13, 40.99], [1.38, 7.14, 40.52], [-0.33, 5.7, 40.5], [0.85, 2.45, 40.27], [-2.11, 9.33, 40.23], [0.19, 6.83, 40.13], [-3.6, 7.0, 39.44], [-0.46, 7.61, 39.33], [-4.24, 7.78, 38.64], [-1.94, 5.28, 38.53], [2.12, 4.67, 38.49], [-5.43, 7.47, 38.25], [-3.72, 8.91, 38.26], [1.39, 5.43, 37.75], [0.8, 2.4, 37.76], [1.81, 6.6, 37.39], [0.26, 5.0, 37.31], [-3.49, 5.43, 36.36], [-1.98, 7.06, 36.52], [-2.5, 9.69, 36.29], [-3.12, 6.64, 36.12], [3.71, 4.73, 35.59], [2.14, 3.15, 35.68], [-3.92, 7.44, 35.51], [0.22, 6.77, 35.32], [2.56, 4.3, 35.25], [-1.13, 4.46, 34.48], [1.83, 4.96, 34.4], [-1.82, 5.15, 33.64], [0.49, 2.73, 33.8], [-2.2, 9.41, 33.75], [-2.88, 4.64, 33.13], [-1.48, 6.37, 33.41], [-3.07, 10.15, 33.18], [-3.83, 7.13, 33.03], [-2.77, 11.32, 32.76], [-4.25, 9.68, 32.93], [0.0, 9.25, 50.98], [1.53, 10.9, 51.07], [1.0, 13.43, 50.53], [0.4, 10.43, 50.69], [0.32, 0.89, 50.21], [5.69, 6.9, 50.15], [-0.4, 11.21, 50.01], [3.69, 10.7, 49.88], [6.13, 8.09, 49.93], [2.33, 8.37, 49.19], [5.35, 8.97, 49.36], [1.63, 9.06, 48.37], [3.93, 6.52, 48.4], [1.04, 13.4, 48.1], [0.5, 8.63, 47.95], [2.02, 10.24, 48.01], [0.23, 14.19, 47.47], [-0.37, 11.15, 47.43], [-6.39, 7.88, 47.16], [-0.91, 13.76, 47.09], [2.27, 6.7, 46.17], [3.86, 8.26, 46.32], [3.3, 10.94, 45.9], [2.72, 7.86, 45.85], [-4.45, 5.88, 45.38], [0.86, 11.94, 45.36], [2.03, 8.68, 45.14], [6.08, 8.06, 45.09], [1.38, 13.07, 44.99], [4.6, 5.74, 44.3], [0.73, 13.84, 44.19], [3.95, 6.51, 43.5], [-0.76, 11.51, 43.4], [3.3, 10.9, 43.35], [2.77, 6.2, 43.11], [4.47, 7.64, 43.13], [2.61, 11.72, 42.64], [2.03, 8.63, 42.59], [-3.91, 5.37, 42.28], [1.44, 11.38, 42.23], [-2.46, 11.73, 41.34], [-0.8, 13.21, 41.4], [5.62, 8.46, 41.03], [-1.97, 12.88, 40.99], [-2.13, 3.39, 40.52], [3.18, 9.45, 40.5], [4.35, 6.2, 40.27], [1.39, 13.08, 40.23], [3.7, 10.58, 40.13], [-0.09, 10.76, 39.44], [3.05, 11.36, 39.33], [-0.74, 11.53, 38.64], [1.56, 9.03, 38.53], [5.62, 8.42, 38.49], [-1.92, 11.22, 38.25], [-0.22, 12.66, 38.26], [4.9, 9.18, 37.75], [4.32, 6.16, 37.71], [-1.7, 2.85, 37.4], [3.77, 8.74, 37.29], [0.05, 9.18, 36.4], [1.58, 10.79, 36.47], [0.96, 13.5, 36.27], [0.42, 10.38, 36.13], [0.08, 0.98, 35.64], [5.54, 6.89, 35.49], [-0.4, 11.19, 35.56], [3.77, 10.52, 35.28], [5.98, 8.05, 35.16], [2.26, 8.16, 34.27], [5.34, 8.77, 34.29], [1.63, 8.95, 33.49], [3.8, 6.37, 33.35], [1.06, 13.34, 33.72], [0.46, 8.64, 33.05], [2.12, 10.12, 33.2], [0.29, 14.13, 33.05], [-0.29, 11.22, 33.11], [-6.31, 7.81, 32.74], [-0.85, 13.73, 32.66]], "relaxed_positions_A": [[-3.82, 9.56, 6.57], [-0.32, 9.19, 6.58], [3.08, 4.42, 6.55], [-0.43, 14.33, 6.55], [-1.63, 11.69, 6.53], [1.88, 7.06, 6.53], [-4.02, 8.07, 7.16], [-0.51, 10.67, 7.17], [0.81, 4.18, 7.2], [4.32, 7.07, 7.2], [-4.26, 8.32, 8.81], [-0.76, 10.43, 8.81], [3.13, 4.63, 8.8], [-0.37, 14.11, 8.8], [0.79, 4.69, 9.69], [4.3, 6.56, 9.68], [-2.99, 10.24, 9.93], [0.52, 1.01, 9.93], [1.76, 2.82, 10.82], [-1.75, 8.43, 10.81], [2.02, 6.49, 10.88], [-1.49, 12.26, 10.88], [-2.89, 10.72, 12.4], [-6.4, 8.03, 12.4], [1.83, 6.92, 12.45], [-1.68, 11.84, 12.45], [-0.41, 10.97, 13.02], [-3.92, 7.78, 13.02], [1.92, 2.6, 13.24], [-1.58, 8.66, 13.24], [1.59, 5.65, 13.4], [5.09, 5.61, 13.4], [0.29, 1.86, 15.03], [-3.22, 9.4, 15.03], [-0.05, 12.41, 15.19], [3.46, 6.35, 15.19], [2.29, 4.03, 15.41], [5.79, 7.22, 15.41], [0.05, 0.58, 15.99], [-3.46, 10.67, 15.99], [-2.25, 11.78, 16.04], [1.26, 6.97, 16.04], [-0.15, 8.5, 17.56], [-3.66, 10.26, 17.56], [0.12, 4.7, 17.62], [3.62, 6.55, 17.62], [-2.15, 12.19, 18.51], [1.36, 6.57, 18.51], [1.06, 2.82, 18.72], [-2.44, 8.44, 18.72], [-1.2, 10.3, 19.61], [-4.71, 8.45, 19.61], [6.07, 6.51, 19.66], [2.57, 4.74, 19.66], [1.16, 3.22, 21.19], [-2.35, 8.03, 21.19], [5.88, 6.92, 21.24], [2.37, 4.34, 21.24], [-3.38, 10.97, 21.82], [0.13, 0.28, 21.82], [-1.04, 10.1, 22.04], [-4.55, 8.66, 22.04], [-1.37, 13.15, 22.2], [2.13, 5.61, 22.2], [-2.68, 9.36, 23.83], [0.83, 1.89, 23.83], [4.0, 4.91, 23.99], [0.5, 6.35, 23.99], [-0.67, 11.53, 24.2], [2.83, 7.22, 24.2], [-2.91, 8.09, 24.78], [0.59, 3.17, 24.78], [1.8, 4.28, 24.83], [5.31, 6.97, 24.83], [-3.11, 8.48, 26.36], [0.37, 2.79, 26.35], [4.17, 4.7, 26.43], [0.66, 6.61, 26.47], [1.92, 4.78, 27.26], [5.41, 6.5, 27.39], [-1.89, 10.27, 27.52], [-5.44, 8.5, 27.47], [-4.22, 10.39, 28.33], [-0.73, 8.36, 28.5], [3.17, 6.68, 28.64], [-0.26, 11.94, 28.25], [-1.93, 10.96, 29.94], [-5.43, 8.15, 29.9], [2.87, 7.0, 30.25], [-0.66, 11.99, 29.85], [0.42, 3.35, 31.15], [-3.03, 8.07, 30.75], [2.81, 3.2, 30.62], [-0.66, 7.93, 30.87], [2.62, 5.61, 31.04], [-1.05, 13.55, 29.98], [3.19, 9.56, 6.57], [-0.32, 1.68, 6.58], [-3.93, 4.42, 6.55], [-0.43, 6.83, 6.55], [-1.63, 4.18, 6.53], [-5.14, 7.06, 6.53], [3.0, 8.07, 7.16], [-0.51, 3.17, 7.17], [0.81, 11.68, 7.2], [-2.7, 7.07, 7.2], [2.75, 8.32, 8.81], [-0.76, 2.93, 8.81], [-3.88, 4.63, 8.8], [-0.37, 6.61, 8.8], [0.79, 12.2, 9.69], [-2.71, 6.56, 9.68], [4.02, 10.24, 9.93], [0.52, 8.51, 9.93], [1.76, 10.32, 10.82], [5.26, 8.43, 10.81], [-4.99, 6.49, 10.88], [-1.49, 4.76, 10.88], [-2.89, 3.22, 12.4], [0.61, 8.03, 12.4], [-5.18, 6.92, 12.45], [-1.68, 4.34, 12.45], [-0.41, 3.47, 13.02], [3.09, 7.78, 13.02], [1.92, 10.1, 13.24], [5.43, 8.66, 13.24], [1.59, 13.15, 13.4], [-1.92, 5.61, 13.4], [0.29, 9.36, 15.03], [3.79, 9.4, 15.03], [-0.05, 4.91, 15.19], [-3.55, 6.35, 15.19], [2.29, 11.53, 15.41], [-1.22, 7.22, 15.41], [0.05, 8.09, 15.99], [3.55, 10.67, 15.99], [-2.25, 4.28, 16.04], [-5.75, 6.97, 16.04], [-0.15, 0.99, 17.56], [3.36, 10.26, 17.56], [0.12, 12.2, 17.62], [-3.39, 6.55, 17.62], [-2.15, 4.69, 18.51], [-5.66, 6.57, 18.51], [1.06, 10.32, 18.72], [4.57, 8.44, 18.72], [-1.2, 2.8, 19.61], [2.3, 8.45, 19.61], [-0.94, 6.51, 19.66], [2.57, 12.25, 19.66], [1.16, 10.72, 21.19], [4.66, 8.03, 21.19], [-1.13, 6.92, 21.24], [2.37, 11.84, 21.24], [3.64, 10.97, 21.82], [0.13, 7.78, 21.82], [-1.04, 2.6, 22.04], [2.47, 8.66, 22.04], [-1.37, 5.65, 22.2], [-4.88, 5.61, 22.2], [4.34, 9.36, 23.83], [0.83, 9.4, 23.83], [-3.01, 4.91, 23.99], [0.5, 13.85, 23.99], [-0.67, 4.03, 24.2], [-4.18, 7.22, 24.2], [4.1, 8.09, 24.78], [0.59, 10.67, 24.78], [1.8, 11.78, 24.83], [-1.7, 6.97, 24.83], [3.87, 8.51, 26.36], [0.42, 10.19, 26.33], [-2.81, 4.7, 26.42], [0.66, 14.09, 26.42], [1.92, 12.25, 27.25], [-1.58, 6.52, 27.31], [-1.92, 2.81, 27.57], [1.61, 8.5, 27.69], [2.78, 10.46, 28.55], [-0.74, 0.98, 28.35], [-3.84, 6.67, 28.46], [-0.17, 4.43, 28.62], [-1.9, 3.19, 30.1], [1.56, 8.0, 30.12], [-4.15, 7.12, 30.01], [-0.61, 4.23, 30.2], [0.48, 11.34, 30.81], [3.94, 7.92, 31.09], [2.87, 10.95, 30.88], [6.25, 8.26, 30.67], [-4.39, 5.8, 30.9], [-0.99, 5.71, 30.7], [-3.5, 5.5, 50.99], [-1.97, 7.15, 51.08], [-2.5, 9.68, 50.54], [-3.1, 6.68, 50.71], [3.83, 4.64, 50.22], [2.19, 3.15, 50.16], [-3.9, 7.46, 50.03], [0.2, 6.95, 49.9], [2.63, 4.34, 49.95], [-1.17, 4.62, 49.2], [1.85, 5.22, 49.37], [-1.87, 5.31, 48.39], [0.43, 2.77, 48.41], [-2.46, 9.65, 48.12], [-3.0, 4.88, 47.96], [-1.48, 6.49, 48.03], [-3.26, 10.44, 47.48], [-3.87, 7.4, 47.44], [-2.88, 11.63, 47.18], [-4.41, 10.01, 47.1], [-1.23, 2.95, 46.18], [0.36, 4.51, 46.34], [-0.2, 7.19, 45.91], [-0.77, 4.11, 45.87], [-0.94, 9.63, 45.4], [-2.64, 8.19, 45.38], [-1.47, 4.93, 45.15], [2.58, 4.31, 45.11], [-2.12, 9.32, 45.01], [1.1, 1.99, 44.32], [-2.77, 10.09, 44.2], [0.45, 2.76, 43.51], [-4.26, 7.76, 43.41], [-0.2, 7.15, 43.37], [-0.73, 2.45, 43.12], [0.97, 3.89, 43.14], [-0.89, 7.97, 42.65], [-1.47, 4.88, 42.61], [-0.4, 9.12, 42.3], [-2.06, 7.63, 42.24], [-5.96, 7.98, 41.36], [-4.3, 9.46, 41.42], [2.12, 4.71, 41.05], [-5.47, 9.13, 41.0], [1.38, 7.15, 40.53], [-0.32, 5.7, 40.51], [0.85, 2.45, 40.29], [-2.11, 9.33, 40.25], [0.2, 6.83, 40.14], [-3.59, 7.0, 39.45], [-0.45, 7.61, 39.34], [-4.24, 7.78, 38.65], [-1.93, 5.28, 38.55], [2.12, 4.67, 38.5], [-5.42, 7.47, 38.26], [-3.72, 8.91, 38.28], [1.39, 5.44, 37.78], [0.8, 2.4, 37.74], [1.81, 6.61, 37.43], [0.26, 5.01, 37.34], [-3.49, 5.44, 36.41], [-1.97, 7.07, 36.57], [-2.5, 9.69, 36.26], [-3.11, 6.65, 36.16], [3.71, 4.73, 35.63], [2.13, 3.16, 35.7], [-3.91, 7.45, 35.54], [0.22, 6.78, 35.3], [2.56, 4.31, 35.27], [-1.12, 4.45, 34.56], [1.84, 4.98, 34.44], [-1.83, 5.14, 33.72], [0.48, 2.76, 33.77], [-2.17, 9.41, 33.74], [-2.89, 4.63, 33.22], [-1.51, 6.37, 33.5], [-3.06, 10.14, 33.21], [-3.83, 7.12, 33.02], [-2.78, 11.33, 32.8], [-4.24, 9.68, 32.97], [0.01, 9.25, 50.99], [1.54, 10.9, 51.08], [1.0, 13.43, 50.54], [0.41, 10.43, 50.71], [0.33, 0.89, 50.22], [5.7, 6.9, 50.16], [-0.39, 11.21, 50.03], [3.7, 10.7, 49.9], [6.13, 8.09, 49.95], [2.34, 8.37, 49.2], [5.36, 8.97, 49.37], [1.64, 9.06, 48.39], [3.94, 6.52, 48.41], [1.05, 13.4, 48.12], [0.5, 8.63, 47.96], [2.03, 10.24, 48.03], [0.24, 14.19, 47.48], [-0.36, 11.15, 47.44], [-6.39, 7.88, 47.18], [-0.9, 13.76, 47.1], [2.28, 6.7, 46.18], [3.86, 8.26, 46.34], [3.31, 10.94, 45.91], [2.73, 7.86, 45.87], [-4.44, 5.88, 45.4], [0.86, 11.94, 45.38], [2.04, 8.68, 45.15], [6.09, 8.06, 45.11], [1.38, 13.07, 45.01], [4.61, 5.74, 44.32], [0.73, 13.85, 44.2], [3.96, 6.51, 43.51], [-0.75, 11.51, 43.41], [3.31, 10.9, 43.37], [2.77, 6.2, 43.12], [4.48, 7.64, 43.14], [2.61, 11.72, 42.65], [2.03, 8.64, 42.61], [-3.91, 5.37, 42.3], [1.44, 11.38, 42.24], [-2.45, 11.73, 41.36], [-0.79, 13.21, 41.42], [5.63, 8.46, 41.05], [-1.96, 12.88, 41.0], [-2.12, 3.39, 40.53], [3.18, 9.46, 40.51], [4.36, 6.2, 40.29], [1.4, 13.08, 40.25], [3.7, 10.59, 40.14], [-0.08, 10.76, 39.45], [3.06, 11.36, 39.34], [-0.73, 11.53, 38.65], [1.57, 9.03, 38.55], [5.63, 8.42, 38.5], [-1.92, 11.22, 38.26], [-0.21, 12.66, 38.28], [4.9, 9.18, 37.77], [4.32, 6.16, 37.68], [-1.71, 2.86, 37.44], [3.77, 8.75, 37.32], [0.04, 9.19, 36.44], [1.58, 10.8, 36.52], [0.97, 13.51, 36.25], [0.42, 10.4, 36.16], [0.09, 1.01, 35.68], [5.56, 6.91, 35.55], [-0.4, 11.2, 35.59], [3.76, 10.52, 35.28], [5.99, 8.07, 35.2], [2.27, 8.17, 34.33], [5.34, 8.78, 34.34], [1.62, 8.95, 33.54], [3.77, 6.38, 33.3], [1.07, 13.34, 33.75], [0.46, 8.62, 33.1], [2.1, 10.12, 33.25], [0.29, 14.14, 33.1], [-0.29, 11.23, 33.12], [-6.31, 7.82, 32.79], [-0.86, 13.74, 32.73]], "largest_force_eV_per_A": 0.091}, "run_times": ["structure search with the learned potential PET-MAD and D3 (352 atoms): 2,368 s on 16 vCPUs (AMD EPYC).", "r²SCAN+rVV10 potentials and edges of a bulk crystal in our DFT code, 2 runs (20 to 32 atoms): 7 to 19 s each on 16 vCPUs (AMD EPYC, Intel Xeon).", "HSE06 band edges of a bulk crystal in our DFT code (32 atoms): 12 s on 60 vCPUs (AMD EPYC).", "HSE06 band edges of a bulk crystal in our DFT code (20 atoms): 9 s on 16 vCPUs (AMD EPYC).", "r²SCAN+rVV10 relaxation of a slab in our DFT code, 3 runs (160 to 352 atoms): 115 to 2,245 s each on 16 vCPUs (AMD EPYC).", "r²SCAN+rVV10 single point of a slab in our DFT code, 3 runs (160 to 352 atoms): 56 to 386 s each on 16 vCPUs (AMD EPYC)."]}